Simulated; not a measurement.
{"material": "Fm-3m YN(100) on P6₃/mmc MoSe₂(0001)", "family": "junctions of semiconductors and insulators", "design": {"substrate": "MoSe2", "film": "YN", "fit": 1}, "method": "One abrupt interface between two stoichiometric slabs in vacuum, at 0 K, with the film strained to the substrate. Indices are on the axes of each space group's standard setting. Each crystal was relaxed beforehand in r²SCAN+rVV10 in VASP. The learned potential PET-MAD ranked its faces and endings, and with D3 chose the arrangement, and but for magnetic metals and some other magnets set the film's thinning and inner displacements and each slab's far face, which DFT holds as they are. r²SCAN+rVV10 in our DFT code (PAW, 480 eV, dipole correction) relaxed up to 6 Å on each side of the interface, and the same atoms of each slab alone, for up to three pairs of endings. The values are those of the pair with the highest work of separation less the cost of its two cuts, which is the potential's less what the bare slabs gain in DFT. Band edges are those of the unstrained bulk crystals in HSE06, plus any spin–orbit shift from r²SCAN in VASP, lined up by the atoms' potentials in each slab's middle, and followed to the interface along any field there.", "check_against_measurements": {"summary": "The valence offsets were compared with published measurements on 103 pairs, whatever face was measured, and the conduction offsets on 40, many of them derived from measured gaps. They were 0.91 and 0.93 eV off (root mean square). Half of the valence offsets were within 0.38 eV, but 19 missed by over 1 eV, and the worst by 3.9 eV. Sorted afterwards, those with a face that is said to be made neutral by a partly filled plane, or with a warning of a field, did no better than predicting no change, and those with a gap of over 6 eV were about 1.2 eV off. The work and the dipole are unchecked. About a fifth of the library was added after this comparison: most of its magnets, ordered alloys and semimetals, every crystal of over 24 atoms, and those with Pr, Nd or a noble gas.", "properties": {"valence offset": {"bar": "missed, with a mean error in a change of 0.92 eV, against a bar of 0.35 and 1.76 for predicting no change", "least_change_taken_as_resolved": "0.95 eV"}, "conduction offset": {"bar": "missed, with a mean error in a change of 0.70 eV, against a bar of 0.35 and 1.42 for predicting no change", "least_change_taken_as_resolved": "0.95 eV"}}}, "known_limit": "Our DFT code often warns that a k-mesh, which is shifted off Γ, lacks the crystal's symmetry. For 107 bulk crystals with that warning, the HSE06 gaps were within 0.1 eV of VASP's. Its effect on the slabs is untested.", "warnings": ["Nothing tests how far the two crystals would react in time, or whether this interface could be grown. Other faces, endings or oxygen contents can give very different values."], "caution": "Some of these results are doubtful; see the notes after them.", "substrate": {"formula": "MoSe2", "space_group": "P6_3/mmc", "lattice_lengths_A": [3.31, 3.31, 13.126], "face": "(0001)", "cells_in_the_ending": 1, "outer_planes_before_relaxing": "Se, Mo at 1.7 Å", "on_the_relaxed_bare_face": "each element's outermost atom lies at a depth of 0.0 Å for Se and 1.7 Å for Mo", "hse06_gap_eV": 1.4, "r2scan_rvv10_gap_without_spin_orbit_coupling_eV": 1.0, "spin_orbit_coupling_included": true, "bare_ionisation_energy_eV": 5.4, "bare_electron_affinity_eV": 4.0}, "film": {"formula": "YN", "space_group": "Fm-3m", "lattice_lengths_A": [4.887, 4.887, 4.887], "face": "(100)", "cells_in_the_ending": 1, "outer_planes_before_relaxing": "YN, YN at 2.4 Å", "on_the_relaxed_bare_face": "each element's outermost atom lies at a depth of 0.0 Å for Y and 0.1 Å for N", "note": "The lattice lengths are the unstrained crystal's, and the bare levels the strained film's.", "hse06_gap_eV": 1.06, "r2scan_rvv10_gap_without_spin_orbit_coupling_eV": 0.55, "spin_orbit_coupling_included": true, "bare_ionisation_energy_eV": 3.61, "bare_electron_affinity_eV": 2.54}, "fit": "5 cells of YN(100) on 6 of MoSe₂(0001), with [011] along [11-20], in 56.9 Å² and 172 atoms; the film is strained by −0.4% and −4.2% in the plane and +1.1% along its normal", "values": {"valence_offset_eV": 0.78, "conduction_offset_eV": 0.44, "work_of_separation_J_per_m2": 0.56, "shortest_distance_across_A": 3.18, "interface_dipole_eV": -1.01, "alignment": "staggered (type II), with the lower conduction edge in MoSe₂ and the higher valence edge in YN"}, "standard_errors": {"valence_offset_eV": 0.2, "conduction_offset_eV": 0.2, "interface_dipole_eV": 0.2}, "definitions": {"valence_offset_eV": "The film's valence edge less the substrate's.", "conduction_offset_eV": "The film's conduction edge less the substrate's.", "work_of_separation_J_per_m2": "The energy to part the interface into two relaxed slabs, with the film still strained.", "shortest_distance_across_A": "The shortest distance between an atom of the substrate and one of the film.", "interface_dipole_eV": "How far joining raises the film's levels against the substrate's, from where a common vacuum level puts them.", "standard_errors": "Rough allowances for tied endings, a field in a slab, charge in r²SCAN's bands or a semimetal's gap on the k-mesh. They aren't statistical, and leave out the method's own error."}, "search": ["the learned potential PET-MAD, with D3's dispersion, relaxed 32 placings, and has a work of separation of 0.89 J/m² for this one", "MoSe₂ ends, before relaxing and in one cell of its face, in Se, Mo at 1.7 Å", "YN ends, before relaxing and in one cell of its face, in YN, YN at 2.4 Å"], "other_endings": [], "bonding": "shortest distance across 3.18 Å (Y–Se, the film's atom first); contacts within 1.17 times their covalent radii and 0.7 Å of both atoms' shortest: Y–Se 8.8 per nm² at 3.18–3.48 Å", "structure": {"cell_A": [[3.31, 0.0, 0.0], [0.0, 17.199, 0.0], [0.0, 0.0, 61.44]], "symbols": "Se Mo Se Se Mo Se Se Mo Se Se Mo Se Se Mo Se Se Mo Se Se Mo Se Se Mo Se Se Mo Se Se Mo Se Se Mo Se Se Mo Se Se Mo Se Se Mo Se Se Mo Se Se Mo Se Se Mo Se Se Mo Se Se Mo Se Se Mo Se Se Mo Se Se Mo Se Se Mo Se Se Mo Se Y N Y N Y N Y N Y N Y N Y N Y N Y N Y N Y N Y N Y N Y N Y N Y N Y N Y N Y N Y N Y N Y N Y N Y N Y N Y N Y N Y N Y N Y N Y N Y N Y N Y N Y N Y N Y N Y N Y N Y N Y N Y N Y N Y N Y N Y N Y N Y N Y N Y N", "substrate_atoms": 72, "positions_from_the_learned_potential_A": [[1.66, 0.96, 6.57], [0.0, 1.91, 8.22], [1.66, 0.95, 9.87], [3.31, 1.91, 13.16], [1.66, 0.96, 14.82], [3.31, 1.91, 16.47], [1.66, 0.96, 19.72], [3.31, 1.91, 21.38], [1.66, 0.96, 23.04], [0.0, 1.93, 26.24], [1.66, 0.94, 27.87], [0.02, 1.86, 29.54], [0.0, 3.82, 6.57], [1.66, 4.78, 8.22], [0.0, 3.82, 9.87], [1.66, 4.78, 13.16], [3.31, 3.82, 14.82], [1.66, 4.78, 16.47], [3.31, 3.82, 19.72], [1.66, 4.78, 21.38], [3.31, 3.82, 23.04], [1.65, 4.78, 26.29], [3.31, 3.81, 27.93], [1.65, 4.75, 29.58], [1.66, 6.69, 6.57], [0.0, 7.64, 8.22], [1.66, 6.69, 9.87], [0.0, 7.64, 13.16], [1.66, 6.69, 14.82], [0.0, 7.64, 16.47], [1.66, 6.69, 19.72], [0.0, 7.64, 21.38], [1.66, 6.69, 23.04], [3.31, 7.63, 26.3], [1.65, 6.69, 27.95], [3.31, 7.67, 29.58], [0.0, 9.55, 6.57], [1.66, 10.51, 8.22], [0.0, 9.55, 9.87], [1.66, 10.51, 13.16], [3.31, 9.56, 14.82], [1.66, 10.51, 16.47], [3.31, 9.56, 19.72], [1.66, 10.51, 21.38], [3.31, 9.56, 23.04], [1.65, 10.5, 26.25], [3.31, 9.57, 27.92], [1.65, 10.56, 29.55], [1.66, 12.42, 6.57], [0.0, 13.38, 8.22], [1.66, 12.42, 9.87], [0.0, 13.38, 13.16], [1.66, 12.42, 14.82], [0.0, 13.38, 16.47], [1.66, 12.42, 19.72], [0.0, 13.38, 21.38], [1.66, 12.42, 23.04], [0.01, 13.37, 26.19], [1.66, 12.44, 27.86], [0.02, 13.41, 29.5], [0.0, 15.29, 6.57], [1.66, 16.24, 8.22], [0.0, 15.29, 9.87], [1.66, 16.24, 13.16], [3.31, 15.29, 14.82], [1.66, 16.24, 16.47], [3.31, 15.29, 19.72], [1.66, 16.24, 21.38], [3.31, 15.29, 23.04], [1.65, 16.26, 26.19], [3.3, 15.29, 27.83], [1.63, 16.21, 29.49], [2.43, 12.92, 54.87], [0.77, 11.2, 54.82], [0.78, 14.64, 52.45], [2.42, 12.92, 52.47], [2.43, 12.92, 49.98], [0.77, 14.64, 49.98], [0.77, 11.2, 47.51], [2.43, 12.92, 47.51], [2.43, 12.92, 45.04], [0.77, 11.2, 45.04], [0.77, 14.64, 42.57], [2.43, 12.92, 42.57], [2.43, 12.92, 40.09], [0.77, 14.64, 40.09], [0.77, 14.64, 37.62], [2.43, 12.92, 37.62], [2.43, 12.92, 35.13], [0.77, 11.2, 35.14], [0.77, 14.63, 32.66], [2.41, 12.92, 32.82], [2.43, 9.48, 54.87], [0.77, 7.76, 54.82], [0.78, 11.2, 52.45], [2.42, 9.48, 52.47], [2.43, 9.48, 49.98], [0.77, 11.2, 49.98], [0.77, 7.76, 47.51], [2.43, 9.48, 47.51], [2.43, 9.48, 45.04], [0.77, 7.76, 45.04], [0.77, 11.2, 42.57], [2.43, 9.48, 42.57], [2.43, 9.48, 40.09], [0.77, 11.2, 40.09], [0.77, 11.2, 37.62], [2.43, 9.48, 37.62], [2.43, 9.48, 35.13], [0.77, 7.76, 35.16], [0.78, 11.19, 32.67], [2.43, 9.47, 32.82], [2.43, 6.04, 54.87], [0.77, 4.32, 54.82], [0.78, 7.76, 52.45], [2.42, 6.04, 52.47], [2.43, 6.04, 49.98], [0.77, 7.76, 49.98], [0.77, 4.32, 47.51], [2.43, 6.04, 47.51], [2.43, 6.04, 45.04], [0.77, 4.32, 45.04], [0.77, 7.76, 42.57], [2.43, 6.04, 42.57], [2.43, 6.04, 40.09], [0.77, 7.76, 40.09], [0.77, 7.76, 37.62], [2.43, 6.04, 37.62], [2.43, 6.04, 35.13], [0.77, 4.32, 35.15], [0.77, 7.75, 32.68], [2.43, 6.04, 32.82], [2.43, 2.6, 54.87], [0.77, 0.88, 54.82], [0.78, 4.32, 52.45], [2.42, 2.6, 52.47], [2.43, 2.6, 49.98], [0.77, 4.32, 49.98], [0.77, 0.88, 47.51], [2.43, 2.6, 47.51], [2.43, 2.6, 45.04], [0.77, 0.88, 45.04], [0.77, 4.32, 42.57], [2.43, 2.6, 42.57], [2.43, 2.6, 40.09], [0.77, 4.32, 40.09], [0.77, 4.32, 37.62], [2.43, 2.6, 37.62], [2.43, 2.6, 35.13], [0.77, 0.88, 35.14], [0.77, 4.32, 32.67], [2.41, 2.61, 32.82], [2.43, 16.36, 54.87], [0.77, 14.64, 54.82], [0.78, 0.88, 52.45], [2.42, 16.36, 52.47], [2.43, 16.36, 49.98], [0.77, 0.88, 49.98], [0.77, 14.64, 47.51], [2.43, 16.36, 47.51], [2.43, 16.36, 45.04], [0.77, 14.64, 45.04], [0.77, 0.88, 42.57], [2.43, 16.36, 42.57], [2.43, 16.36, 40.09], [0.77, 0.88, 40.09], [0.77, 0.88, 37.62], [2.43, 16.36, 37.62], [2.43, 16.36, 35.13], [0.77, 14.64, 35.14], [0.78, 0.88, 32.66], [2.44, 16.36, 32.82]], "relaxed_positions_A": [[1.66, 0.96, 6.57], [0.0, 1.91, 8.22], [1.66, 0.95, 9.87], [3.31, 1.91, 13.16], [1.66, 0.96, 14.82], [3.31, 1.91, 16.47], [1.66, 0.96, 19.72], [3.31, 1.91, 21.38], [1.66, 0.96, 23.04], [0.01, 1.94, 26.23], [1.66, 0.95, 27.86], [0.01, 1.85, 29.55], [0.0, 3.82, 6.57], [1.66, 4.78, 8.22], [0.0, 3.82, 9.87], [1.66, 4.78, 13.16], [3.31, 3.82, 14.82], [1.66, 4.78, 16.47], [3.31, 3.82, 19.72], [1.66, 4.78, 21.38], [3.31, 3.82, 23.04], [1.65, 4.79, 26.3], [3.3, 3.81, 27.94], [1.64, 4.75, 29.62], [1.66, 6.69, 6.57], [0.0, 7.64, 8.22], [1.66, 6.69, 9.87], [0.0, 7.64, 13.16], [1.66, 6.69, 14.82], [0.0, 7.64, 16.47], [1.66, 6.69, 19.72], [0.0, 7.64, 21.38], [1.66, 6.69, 23.04], [3.31, 7.64, 26.33], [1.66, 6.68, 27.98], [3.31, 7.66, 29.63], [0.0, 9.55, 6.57], [1.66, 10.51, 8.22], [0.0, 9.55, 9.87], [1.66, 10.51, 13.16], [3.31, 9.56, 14.82], [1.66, 10.51, 16.47], [3.31, 9.56, 19.72], [1.66, 10.51, 21.38], [3.31, 9.56, 23.04], [1.65, 10.49, 26.28], [3.3, 9.57, 27.96], [1.64, 10.57, 29.6], [1.66, 12.42, 6.57], [0.0, 13.38, 8.22], [1.66, 12.42, 9.87], [0.0, 13.38, 13.16], [1.66, 12.42, 14.82], [0.0, 13.38, 16.47], [1.66, 12.42, 19.72], [0.0, 13.38, 21.38], [1.66, 12.42, 23.04], [0.01, 13.36, 26.2], [1.66, 12.44, 27.88], [0.01, 13.42, 29.53], [0.0, 15.29, 6.57], [1.66, 16.24, 8.22], [0.0, 15.29, 9.87], [1.66, 16.24, 13.16], [3.31, 15.29, 14.82], [1.66, 16.24, 16.47], [3.31, 15.29, 19.72], [1.66, 16.24, 21.38], [3.31, 15.29, 23.04], [1.64, 16.26, 26.17], [3.3, 15.29, 27.82], [1.63, 16.22, 29.49], [2.43, 12.92, 54.87], [0.77, 11.2, 54.82], [0.78, 14.64, 52.45], [2.43, 12.92, 52.47], [2.43, 12.92, 49.98], [0.78, 14.64, 49.98], [0.78, 11.2, 47.5], [2.43, 12.92, 47.5], [2.43, 12.92, 45.03], [0.78, 11.2, 45.03], [0.78, 14.64, 42.56], [2.43, 12.92, 42.56], [2.43, 12.92, 40.09], [0.78, 14.64, 40.09], [0.78, 14.64, 37.62], [2.43, 12.92, 37.62], [2.43, 12.92, 35.14], [0.78, 11.2, 35.14], [0.77, 14.64, 32.7], [2.42, 12.91, 32.8], [2.43, 9.48, 54.87], [0.77, 7.76, 54.82], [0.78, 11.2, 52.45], [2.43, 9.48, 52.47], [2.43, 9.48, 49.98], [0.78, 11.2, 49.98], [0.78, 7.76, 47.5], [2.43, 9.48, 47.5], [2.43, 9.48, 45.03], [0.78, 7.76, 45.03], [0.78, 11.2, 42.56], [2.43, 9.48, 42.56], [2.43, 9.48, 40.09], [0.78, 11.2, 40.09], [0.78, 11.2, 37.62], [2.43, 9.48, 37.62], [2.43, 9.48, 35.15], [0.78, 7.76, 35.15], [0.78, 11.19, 32.7], [2.44, 9.47, 32.81], [2.43, 6.04, 54.87], [0.77, 4.32, 54.82], [0.78, 7.76, 52.45], [2.43, 6.04, 52.47], [2.43, 6.04, 49.98], [0.78, 7.76, 49.98], [0.78, 4.32, 47.5], [2.43, 6.04, 47.5], [2.43, 6.04, 45.03], [0.78, 4.32, 45.03], [0.78, 7.76, 42.56], [2.43, 6.04, 42.56], [2.43, 6.04, 40.09], [0.78, 7.76, 40.09], [0.78, 7.76, 37.62], [2.43, 6.04, 37.62], [2.43, 6.04, 35.15], [0.78, 4.32, 35.14], [0.77, 7.76, 32.71], [2.43, 6.04, 32.81], [2.43, 2.6, 54.87], [0.77, 0.88, 54.82], [0.78, 4.32, 52.45], [2.43, 2.6, 52.47], [2.43, 2.6, 49.98], [0.78, 4.32, 49.98], [0.78, 0.88, 47.5], [2.43, 2.6, 47.5], [2.43, 2.6, 45.03], [0.78, 0.88, 45.03], [0.78, 4.32, 42.56], [2.43, 2.6, 42.56], [2.43, 2.6, 40.09], [0.78, 4.32, 40.09], [0.78, 4.32, 37.62], [2.43, 2.6, 37.62], [2.43, 2.6, 35.14], [0.77, 0.88, 35.13], [0.78, 4.33, 32.7], [2.42, 2.61, 32.8], [2.43, 16.36, 54.87], [0.77, 14.64, 54.82], [0.78, 0.88, 52.45], [2.43, 16.36, 52.47], [2.43, 16.36, 49.98], [0.78, 0.88, 49.98], [0.78, 14.64, 47.5], [2.43, 16.36, 47.5], [2.43, 16.36, 45.03], [0.78, 14.64, 45.03], [0.78, 0.88, 42.56], [2.43, 16.36, 42.56], [2.43, 16.36, 40.09], [0.78, 0.88, 40.09], [0.78, 0.88, 37.62], [2.43, 16.36, 37.62], [2.43, 16.36, 35.14], [0.78, 14.64, 35.13], [0.77, 0.89, 32.7], [2.45, 16.36, 32.79]], "largest_force_eV_per_A": 0.015}, "notes_on_the_results": {"warnings": ["In r²SCAN's narrower gaps the two crystals' bands overlap, so charge that passes between them may make the offsets too small."]}, "run_times": ["structure search with the learned potential PET-MAD and D3 (172 atoms): 167 s on 16 vCPUs (AMD EPYC).", "r²SCAN+rVV10 potentials and edges of a bulk crystal in our DFT code, 2 runs (2 to 6 atoms): 4 to 5 s each on 16 vCPUs (AMD EPYC).", "HSE06 band edges of a bulk crystal in our DFT code, 2 runs (2 to 6 atoms): 5 to 9 s each on 16 vCPUs (AMD EPYC).", "r²SCAN+rVV10 relaxation of a slab in our DFT code, 3 runs (72 to 172 atoms): 93 to 1,455 s each on 16 vCPUs (AMD EPYC).", "r²SCAN+rVV10 single point of a slab in our DFT code, 3 runs (72 to 172 atoms): 78 to 649 s each on 16 vCPUs (AMD EPYC, Intel Xeon)."]}